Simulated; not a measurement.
{"title": "Ordered monolayers of R–C≡CH (R = octadecyl) on Si(100)-(2×1), with one H on each dimer atom", "method": "Plane-wave PAW DFT in VASP 6.6.1, at 0 K with no vibrations. rev-vdW-DF2 relaxed the structures, and r²SCAN+rVV10, optB88-vdW and BEEF-vdW are single points on those. The three vdW-DFs use VASP's recommended PAW datasets at 500 eV, and r²SCAN+rVV10 harder ones at 600 eV. The single points have real-space projectors, a dipole correction and on a metal a finer mesh of k-points than the relaxations. Smearing is Gaussian, of 0.15 eV on a metal and otherwise 0.03, and energies are extrapolated to none. At each density, rigid molecules with extended chains were packed from random starts, the learned potential PET-MAD-S with D3 relaxed and varied the best of those, and DFT relaxed the lowest few. The free molecule is the lowest of up to four conformers, with its chain extended.", "known_errors": "This kind of calculation missed our marks against measured monolayers, each of which was compared at its measured density, or else at the one with the lowest energy per molecule. For 33 layers the change of work function was off by 0.5 to 0.6 eV (69 to 87%, by the functional), mostly too negative, which is about as poor as guessing one value. Only 8 of those were measured from a clean face, and there rev-vdW-DF2 was off by 0.4 eV (56%). The tilts of 22 were off by 23° (109%), mostly too large. The thicknesses of 13 were off by 18%, and the densities of 18 by 19%, both mostly too small. The energies are unchecked. A second, harder search of 55 random layers found a packing over 0.1 eV lower for 3 of them, by up to 0.3 eV (16%). It moved their changes of work function, which depend strongly on the packing, by about 0.14 eV (12%) on average, and by up to 1.6 eV. Finer k-points moved 16 layers' energies by at most 0.02 eV (0.3% on average). The layer is a perfect crystal with at most three molecules in its cell, on a flat face. So small a cell can space the heads unevenly, which overstates a layer's crowding. A real layer has disordered chains, domains and pinholes, and may rebuild the face, as thiolates do on Cu, Ag and Au by binding adatoms. The search started from the stated form of the head, with acidic protons free to move, so another form may be lower. No barrier to forming the layer, or to its falling apart, was calculated. The energies leave out the entropy that a gas loses on binding, and any solvent, so they don't by themselves say which density forms. ", "face": {"name": "Si(100)-(2×1), with one H on each dimer atom", "made": "The slab was cut from the bulk crystal, with 7 atomic layers and an H-capped back. The lowest 2 layers and their H are held. It keeps the lattice constants of r²SCAN+rVV10, and was relaxed again in each layer's own cell.", "caveat": "This is the flat monohydride, whereas a wafer that was last cleaned in HF is rougher and richer in H."}, "molecule": {"formula": "C₂₀H₃₈", "smiles": "C#CCCCCCCCCCCCCCCCCCC", "R": "octadecyl"}, "equation": "Si–H* + R–C≡CH → Si–CH=CHR*", "notation": "* marks what is on the face, and a negative energy is downhill from the clean face and the gas. A tilt is from the face's normal, and the thickness runs from the clean face's highest atom to each molecule's highest, both other than H, and is averaged over the cell's molecules. The change of work function is that of the vacuum level over the face, against that under the slab. It leaves out band bending.", "layers": [{"molecules_per_nm²": 3.38, "area_per_molecule_Å²": 29.5, "molecules_in_the_cell": 2, "k_points": "2×2", "energy_of_the_equation_per_molecule_eV": {"rev-vdW-DF2": -3.48, "r²SCAN+rVV10": -3.59, "optB88-vdW": -4.11, "BEEF-vdW": -2.75}, "energy_per_area_in_rev-vdW-DF2_eV_per_nm²": -11.8, "change_of_work_function_eV": {"rev-vdW-DF2": -0.86, "r²SCAN+rVV10": -0.87, "optB88-vdW": -0.85, "BEEF-vdW": -0.87}, "tilt_of_each_tail_degrees": [56, 56], "thickness_Å": 15.1, "gauche_bonds_within_the_cell's_tails": 0, "each_molecule's_bonds_to_the_face_Å": ["C–Si 1.88", "C–Si 1.88"], "packings_relaxed_with_the_potential": 80, "DFT's_other_packings_above_it_eV_per_molecule": [0.01, 0.05]}], "structure_of_one_layer": {"molecules_per_nm²": 3.38, "cell_Å": [[5.436, -5.436, 0.0], [5.436, 5.436, 0.0], [0.0, 0.0, 54.0]], "atoms_Å": ["Si -0.00 -0.00 1.93 held", "H 4.63 4.63 1.01 held", "H 0.81 0.81 1.01 held", "Si 5.44 0.00 1.93 held", "H 4.63 -0.80 1.00 held", "H 6.24 0.80 1.00 held", "Si 4.08 1.36 3.29 held", "Si 4.08 -4.08 3.29 held", "Si 2.74 -0.02 4.66", "Si 8.13 0.02 4.66", "Si 6.79 1.36 6.11", "Si 1.36 1.36 5.95", "Si 5.43 0.01 7.53", "Si -0.00 -0.00 7.28", "Si 4.14 -4.16 8.77", "Si 4.00 1.44 8.79", "Si 8.65 -0.53 9.99", "H 8.25 -0.15 11.39", "Si 2.23 0.51 10.05", "Si 2.72 2.72 1.93 held", "H 1.91 1.91 1.01 held", "H 3.52 3.52 1.01 held", "Si 2.72 -2.72 1.93 held", "H 7.35 1.91 1.00 held", "H 3.52 -1.91 1.00 held", "Si 1.36 -1.36 3.29 held", "Si 6.79 -1.36 3.29 held", "Si 5.46 2.69 4.66", "Si 5.41 -2.69 4.66", "Si 4.08 -1.36 6.11", "Si 4.08 4.07 5.95", "Si 2.71 -2.71 7.53", "Si 2.72 2.72 7.28", "Si 6.86 -1.44 8.77", "Si 6.72 4.16 8.79", "Si 5.94 -3.24 9.99", "H 5.54 -2.86 11.39", "Si 4.94 3.23 10.05", "C 5.47 2.87 11.81", "C 6.76 2.75 12.18", "C 7.29 2.57 13.57", "C 8.54 1.69 13.64", "C 9.20 1.67 15.02", "C 10.48 0.83 15.05", "C 11.13 0.79 16.43", "C 12.43 -0.00 16.48", "C 13.07 -0.05 17.87", "C 14.38 -0.83 17.92", "C 15.00 -0.89 19.31", "C 16.32 -1.67 19.36", "C 16.94 -1.73 20.75", "C 18.25 -2.51 20.80", "C 18.86 -2.58 22.20", "C 20.18 -3.36 22.27", "C 20.78 -3.42 23.67", "C 22.09 -4.20 23.73", "C 22.71 -4.27 25.13", "C 24.03 -5.03 25.17", "H 4.69 2.79 12.58", "H 7.54 2.83 11.41", "H 7.55 3.57 13.97", "H 6.50 2.18 14.24", "H 9.27 2.05 12.89", "H 8.28 0.66 13.34", "H 9.43 2.70 15.33", "H 8.49 1.27 15.77", "H 10.27 -0.20 14.71", "H 11.20 1.24 14.31", "H 11.33 1.83 16.77", "H 10.41 0.37 17.16", "H 13.15 0.43 15.76", "H 12.25 -1.04 16.13", "H 12.35 -0.49 18.59", "H 13.25 0.99 18.23", "H 15.10 -0.38 17.21", "H 14.20 -1.86 17.56", "H 15.18 0.14 19.68", "H 14.28 -1.34 20.02", "H 16.14 -2.70 18.99", "H 17.04 -1.22 18.65", "H 17.11 -0.70 21.12", "H 16.22 -2.19 21.46", "H 18.08 -3.54 20.43", "H 18.98 -2.06 20.10", "H 19.03 -1.55 22.57", "H 18.14 -3.03 22.90", "H 20.91 -2.90 21.57", "H 20.01 -4.38 21.89", "H 20.94 -2.39 24.05", "H 20.05 -3.88 24.36", "H 22.82 -3.74 23.04", "H 21.93 -5.23 23.35", "H 22.85 -3.24 25.51", "H 21.99 -4.75 25.82", "H 24.49 -5.02 26.17", "H 24.76 -4.59 24.46", "H 23.90 -6.09 24.88", "C 2.75 0.15 11.81", "C 4.04 0.03 12.18", "C 4.57 -0.15 13.57", "C 5.82 -1.03 13.64", "C 6.48 -1.05 15.02", "C 7.77 -1.88 15.05", "C 8.41 -1.92 16.43", "C 9.72 -2.72 16.48", "C 10.35 -2.77 17.87", "C 11.66 -3.55 17.92", "C 12.29 -3.61 19.31", "C 13.60 -4.39 19.36", "C 14.22 -4.45 20.75", "C 15.53 -5.23 20.80", "C 16.15 -5.29 22.20", "C 17.46 -6.07 22.27", "C 18.06 -6.14 23.67", "C 19.38 -6.92 23.73", "C 19.99 -6.99 25.13", "C 21.31 -7.75 25.16", "H 1.97 0.07 12.58", "H 4.83 0.12 11.41", "H 4.83 0.85 13.97", "H 3.78 -0.53 14.24", "H 6.55 -0.67 12.89", "H 5.57 -2.06 13.34", "H 6.71 -0.02 15.33", "H 5.77 -1.45 15.77", "H 7.55 -2.92 14.71", "H 8.49 -1.48 14.31", "H 8.61 -0.89 16.77", "H 7.70 -2.35 17.16", "H 10.44 -2.29 15.76", "H 9.53 -3.75 16.13", "H 9.63 -3.21 18.59", "H 10.53 -1.73 18.23", "H 12.38 -3.10 17.21", "H 11.48 -4.58 17.56", "H 12.46 -2.58 19.68", "H 11.57 -4.06 20.02", "H 13.43 -5.42 18.99", "H 14.32 -3.93 18.65", "H 14.39 -3.42 21.12", "H 13.50 -4.91 21.46", "H 15.37 -6.26 20.43", "H 16.26 -4.77 20.11", "H 16.31 -4.26 22.58", "H 15.42 -5.75 22.90", "H 18.19 -5.61 21.57", "H 17.29 -7.10 21.89", "H 18.23 -5.11 24.05", "H 17.33 -6.60 24.36", "H 20.11 -6.46 23.04", "H 19.21 -7.95 23.35", "H 20.14 -5.96 25.51", "H 19.27 -7.47 25.82", "H 21.77 -7.74 26.17", "H 22.04 -7.31 24.46", "H 21.18 -8.80 24.87"]}, "run_times": ["rev-vdW-DF2 relaxation of a molecule in VASP, with the learned potential PET-MAD-S choosing the steps (58 atoms): 592 s on 32 vCPUs (AMD EPYC).", "single points of a molecule in VASP, in rev-vdW-DF2, optB88-vdW, BEEF-vdW (58 atoms): 453 s on 32 vCPUs (Intel Xeon).", "single points of a molecule in VASP, in r²SCAN+rVV10 (58 atoms): 410 s on 32 vCPUs (AMD EPYC).", "search over packings with the learned potential PET-MAD-S and D3 (156 atoms): 1,250 s on 32 vCPUs (Intel Xeon).", "rev-vdW-DF2 relaxation in VASP, with the learned potential PET-MAD-S choosing the steps, 3 runs (156 atoms): 3,819 to 8,428 s each on 32 vCPUs (AMD EPYC).", "rev-vdW-DF2 relaxation in VASP, with the learned potential PET-MAD-S choosing the steps, 3 runs (40 atoms): 695 to 968 s each on 16 vCPUs (AMD EPYC).", "single points in VASP, in rev-vdW-DF2, optB88-vdW, BEEF-vdW (156 atoms): 570 s on 32 vCPUs (AMD EPYC).", "single points in VASP, in r²SCAN+rVV10, 2 runs (40 to 156 atoms): 397 to 819 s each on 32 vCPUs (AMD EPYC).", "single points in VASP, in rev-vdW-DF2, with spin (156 atoms): 622 s on 32 vCPUs (AMD EPYC).", "single points in VASP, in rev-vdW-DF2, optB88-vdW, BEEF-vdW (40 atoms): 903 s on 16 vCPUs (AMD EPYC)."]}